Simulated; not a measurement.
{"formula": "Sr7NbSi2N9", "space_group": "P2_1/m", "property": "band gap", "method": {"name": "HSE06, without phonons or spin–orbit coupling, but for the values that name the coupling", "program": "dft", "known_error": "In our tests on 150 semiconductors to which it gave 1 to 4 eV, HSE06 missed the measured gap by 0.3 eV on average, and was up to about 1 eV too narrow in ionic ones."}, "structure": {"cell": {"a": 6.382, "b": 10.314, "c": 9.473, "beta": 90.46}, "sites": [["Sr", "2e", 0.1007, 0.25, 0.205], ["Sr", "4f", 0.0721, 0.5824, 0.1676], ["Sr", "4f", 0.2486, 0.0796, 0.5068], ["Sr", "4f", 0.431, 0.5521, 0.8312], ["Nb", "2e", 0.7163, 0.25, 0.438], ["Si", "2e", 0.3265, 0.25, 0.9334], ["Si", "2e", 0.5402, 0.25, 0.7193], ["N", "2e", 0.2608, 0.25, 0.7461], ["N", "2e", 0.4577, 0.25, 0.3376], ["N", "2e", 0.6067, 0.25, 0.9045], ["N", "4f", 0.1257, 0.605, 0.6521], ["N", "4f", 0.2357, 0.1066, 0.0127], ["N", "4f", 0.3682, 0.616, 0.3709]], "relaxed_in": "r²SCAN", "starting_structure": "a guess, made by putting other elements into another crystal's structure, and relaxing or resizing it with learned potentials"}, "values": {"band_gap_eV": 2.7, "gap_type": "direct", "valence_top_at": "Γ", "conduction_bottom_at": "Γ", "least_direct_gap_eV": 2.7, "band_gap_with_spin_orbit_eV": 2.7}, "ground_state": {"method": "r²SCAN", "program": "dft", "energy_above_hull_meV_per_atom": 0, "band_gap_eV": 2.02, "magnetic_order": "none"}, "notes_on_the_results": {"notes": ["Spin–orbit coupling doesn't change the gap in r²SCAN on this structure, and so is taken not to change HSE06's."]}, "run_times": {"this_property": ["HSE06 single point with band energies (38 atoms, 16 k-points, bands at 5 k-points): 30 s on 32 vCPUs (AMD EPYC).", "r²SCAN+SOC single point with band energies (38 atoms, 16 k-points, with a search for the band edges over many further k-points): 43 s on 16 vCPUs (AMD EPYC).", "Together these used 27 vCPU-minutes.", "Of these, the runs added for a study of the band edges with spin–orbit coupling (methods run: r²SCAN+SOC) used 11 vCPU-minutes.", "A calculation may also rest on runs that weren't added for it."]}}